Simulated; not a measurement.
{"material": "P4₂/mnm GeO₂(100) on Pna2₁ LiB₃O₅(100)", "family": "junctions of semiconductors and insulators", "design": {"substrate": "LiB3O5", "film": "GeO2", "fit": 1}, "method": "One abrupt interface between two stoichiometric slabs in vacuum, at 0 K, with the film strained to the substrate. Indices are on the axes of each space group's standard setting. Each crystal was relaxed beforehand in r²SCAN+rVV10 in VASP. The learned potential PET-MAD ranked its faces and endings, and with D3 chose the arrangement, and but for magnetic metals and some other magnets set the film's thinning and inner displacements and each slab's far face, which DFT holds as they are. r²SCAN+rVV10 in our DFT code (PAW, 480 eV, dipole correction) relaxed up to 6 Å on each side of the interface, and the same atoms of each slab alone, for up to three pairs of endings. The values are those of the pair with the highest work of separation less the cost of its two cuts, which is the potential's less what the bare slabs gain in DFT. Band edges are those of the unstrained bulk crystals in HSE06, plus any spin–orbit shift from r²SCAN in VASP, lined up by the atoms' potentials in each slab's middle, and followed to the interface along any field there.", "check_against_measurements": {"summary": "The valence offsets were compared with published measurements on 103 pairs, whatever face was measured, and the conduction offsets on 40, many of them derived from measured gaps. They were 0.91 and 0.93 eV off (root mean square). Half of the valence offsets were within 0.38 eV, but 19 missed by over 1 eV, and the worst by 3.9 eV. Sorted afterwards, those with a face that is said to be made neutral by a partly filled plane, or with a warning of a field, did no better than predicting no change, and those with a gap of over 6 eV were about 1.2 eV off. The work and the dipole are unchecked. About a fifth of the library was added after this comparison: most of its magnets, ordered alloys and semimetals, every crystal of over 24 atoms, and those with Pr, Nd or a noble gas.", "properties": {"valence offset": {"bar": "missed, with a mean error in a change of 0.92 eV, against a bar of 0.35 and 1.76 for predicting no change", "least_change_taken_as_resolved": "0.95 eV"}, "conduction offset": {"bar": "missed, with a mean error in a change of 0.70 eV, against a bar of 0.35 and 1.42 for predicting no change", "least_change_taken_as_resolved": "0.95 eV"}}}, "warnings": ["Only those faces of LiB₃O₅ that have small cells were tried, so it may have one of lower energy.", "Nothing tests how far the two crystals would react in time, or whether this interface could be grown. Other faces, endings or oxygen contents can give very different values."], "caution": "Some of these results are doubtful; see the notes after them.", "substrate": {"formula": "LiB3O5", "space_group": "Pna2_1", "lattice_lengths_A": [8.302, 7.328, 5.168], "face": "(100)", "cells_in_the_ending": 1, "outer_planes_before_relaxing": "LiO, B at 1.1 Å, O₂ at 1.6 Å, BO at 2.3 Å (the cut goes through a plane of LiO₂, and leaves it partly filled, with LiO)", "on_the_relaxed_bare_face": "each element's outermost atom lies at a depth of 0.0 Å for O, 0.2 Å for Li and 0.9 Å for B", "hse06_gap_eV": 8.42, "r2scan_rvv10_gap_without_spin_orbit_coupling_eV": 7.15, "spin_orbit_coupling_included": false, "bare_ionisation_energy_eV": 9.14, "bare_electron_affinity_eV": 0.72}, "film": {"formula": "GeO2", "space_group": "P4_2/mnm", "lattice_lengths_A": [4.4, 4.4, 2.875], "face": "(100)", "cells_in_the_ending": 1, "outer_planes_before_relaxing": "O, Ge at 0.9 Å, O at 1.7 Å, O at 2.2 Å", "on_the_relaxed_bare_face": "each element's outermost atom lies at a depth of 0.0 Å for O and 0.9 Å for Ge", "note": "The lattice lengths are the unstrained crystal's, and the bare levels the strained film's.", "hse06_gap_eV": 3.75, "r2scan_rvv10_gap_without_spin_orbit_coupling_eV": 2.51, "spin_orbit_coupling_included": true, "bare_ionisation_energy_eV": 9.41, "bare_electron_affinity_eV": 5.66}, "fit": "3 cells of GeO₂(100) on 1 of LiB₃O₅(100), with [01-1] along [001], in 37.9 Å² and 162 atoms; the film is strained by +4.0% and −4.0% in the plane and +0.2% along its normal", "values": {"valence_offset_eV": 0.62, "conduction_offset_eV": -4.05, "work_of_separation_J_per_m2": 1.15, "shortest_distance_across_A": 1.47, "interface_dipole_eV": 0.89, "alignment": "straddling (type I), with the lower conduction edge in GeO₂ and the higher valence edge in GeO₂"}, "standard_errors": {}, "definitions": {"valence_offset_eV": "The film's valence edge less the substrate's.", "conduction_offset_eV": "The film's conduction edge less the substrate's.", "work_of_separation_J_per_m2": "The energy to part the interface into two relaxed slabs, with the film still strained.", "shortest_distance_across_A": "The shortest distance between an atom of the substrate and one of the film.", "interface_dipole_eV": "How far joining raises the film's levels against the substrate's, from where a common vacuum level puts them."}, "search": ["the learned potential PET-MAD, with D3's dispersion, relaxed 64 placings of 2 pairs of endings, and has a work of separation of 1.15 J/m² for this one", "LiB₃O₅ ends, before relaxing and in one cell of its face, in LiO, B at 1.1 Å, O₂ at 1.6 Å, BO at 2.3 Å (the cut goes through a plane of LiO₂, and leaves it partly filled, with LiO)", "GeO₂ ends, before relaxing and in one cell of its face, in O, Ge at 0.9 Å, O at 1.7 Å, O at 2.2 Å"], "other_endings": ["in the same DFT with LiB₃O₅ ending in O, B at 0.4 Å, BO at 0.7 Å, LiO₂ at 1.2 Å (the cut goes through a plane of O₂, and leaves it partly filled, with O), which ranks 0.23 J/m² behind: valence offset +0.08 eV, conduction offset −4.59 eV, dipole +0.62 eV and work of separation 0.87 J/m², with a bare ionisation energy of 8.87 eV for LiB₃O₅ and O–B nearest across (its joined cell's furthest atom, of O, moved 0.57 Å)"], "bonding": "shortest distance across 1.47 Å (O–B, the film's atom first); contacts within 1.17 times their covalent radii and 0.7 Å of both atoms' shortest: O–B 2.6 per nm² at 1.47 Å, Ge–O 2.6 per nm² at 1.77 Å, O–Li 2.6 per nm² at 1.91 Å", "structure": {"cell_A": [[5.168, 0.0, 0.0], [0.0, 7.328, 0.0], [0.0, 0.0, 56.0]], "symbols": "O Li B O O O B B O O B B O O O Li O B B O Li O O O B B O O B B O O O Li O B B O Li O O O B B O O B B O O O Li O B B O Li O O O B B O O B B O O O Li O B B O Li O O O B B O O B B O O O B Li O O Ge O O Ge O O Ge O O Ge O O Ge O O Ge O O Ge O O Ge O O Ge O O Ge O O Ge O O Ge O O Ge O O Ge O O Ge O O Ge O O Ge O O Ge O O Ge O O Ge O O Ge O O Ge O O Ge O O Ge O", "substrate_atoms": 90, "positions_from_the_learned_potential_A": [[3.79, 5.81, 7.54], [2.33, 4.88, 7.77], [4.62, 6.18, 8.45], [0.75, 5.59, 8.62], [4.35, 7.16, 9.46], [2.31, 4.62, 10.01], [1.38, 5.57, 9.84], [5.11, 7.32, 10.55], [1.08, 6.55, 10.79], [3.8, 3.0, 10.9], [2.87, 4.1, 11.23], [3.73, 1.83, 11.52], [4.77, 0.89, 11.54], [3.63, 5.19, 11.92], [1.81, 3.66, 12.16], [2.46, 6.78, 12.24], [2.65, 1.44, 12.31], [1.81, 2.47, 12.77], [4.42, 4.88, 12.97], [0.15, 5.87, 13.39], [5.16, 0.51, 13.63], [4.39, 3.7, 13.63], [1.02, 2.16, 13.85], [2.23, 6.41, 14.18], [1.22, 5.49, 14.19], [0.27, 3.25, 14.53], [1.22, 4.33, 14.89], [3.81, 0.67, 15.05], [2.86, 6.91, 15.4], [3.8, 1.83, 15.75], [4.82, 2.75, 15.76], [3.61, 5.82, 16.06], [1.8, 0.03, 16.32], [2.58, 4.15, 16.34], [2.73, 2.2, 16.56], [1.83, 1.21, 16.97], [4.41, 6.12, 17.12], [0.14, 5.13, 17.53], [5.16, 3.17, 17.75], [4.39, 7.3, 17.77], [1.03, 1.51, 18.03], [2.23, 4.58, 18.33], [1.22, 5.5, 18.34], [0.27, 0.42, 18.68], [1.22, 6.66, 19.04], [3.81, 2.99, 19.2], [2.86, 4.08, 19.56], [3.8, 1.83, 19.9], [4.82, 0.92, 19.91], [3.61, 5.17, 20.21], [1.8, 3.64, 20.47], [2.58, 6.84, 20.49], [2.73, 1.47, 20.71], [1.83, 2.45, 21.12], [4.41, 4.88, 21.27], [0.14, 5.86, 21.68], [5.16, 0.49, 21.9], [4.39, 3.69, 21.92], [1.03, 2.15, 22.18], [2.23, 6.41, 22.48], [1.22, 5.49, 22.49], [0.27, 3.25, 22.84], [1.22, 4.33, 23.19], [3.81, 0.67, 23.35], [2.86, 6.91, 23.71], [3.8, 1.83, 24.05], [4.82, 2.75, 24.06], [3.63, 5.81, 24.36], [1.82, 0.03, 24.62], [2.56, 4.18, 24.64], [2.73, 2.21, 24.86], [1.83, 1.22, 25.27], [4.42, 6.12, 25.42], [0.16, 5.14, 25.89], [5.06, 3.15, 26.03], [4.39, 7.32, 26.01], [1.01, 1.54, 26.3], [2.28, 4.69, 26.71], [1.2, 5.57, 26.72], [0.21, 0.46, 26.96], [1.16, 6.72, 27.38], [3.73, 3.01, 27.51], [2.69, 3.89, 27.77], [3.75, 1.84, 28.32], [4.76, 0.95, 28.16], [2.04, 3.94, 28.93], [2.74, 1.64, 29.19], [2.13, 2.84, 29.87], [1.08, 0.57, 29.4], [0.82, 2.5, 30.38], [1.72, 5.24, 48.46], [0.44, 4.32, 47.5], [0.43, 6.17, 46.72], [1.35, 3.68, 46.08], [2.95, 4.38, 45.28], [4.51, 5.11, 44.45], [1.92, 5.11, 43.91], [0.37, 4.38, 43.08], [0.55, 6.08, 42.22], [1.42, 3.64, 41.73], [2.95, 4.38, 40.87], [4.5, 5.13, 40.02], [1.91, 5.13, 39.52], [0.37, 4.38, 38.67], [0.55, 6.08, 37.82], [1.42, 3.64, 37.32], [2.95, 4.38, 36.47], [4.52, 5.11, 35.64], [1.94, 5.11, 35.11], [0.41, 4.36, 34.27], [0.49, 6.1, 33.52], [1.38, 3.72, 32.8], [3.08, 4.43, 32.09], [4.29, 5.36, 31.07], [5.17, 2.8, 48.46], [3.88, 1.88, 47.5], [3.88, 3.73, 46.72], [4.8, 1.24, 46.08], [1.23, 1.94, 45.28], [2.79, 2.67, 44.45], [0.2, 2.67, 43.91], [3.82, 1.94, 43.08], [4.0, 3.64, 42.22], [4.86, 1.2, 41.73], [1.23, 1.94, 40.87], [2.77, 2.68, 40.02], [0.19, 2.68, 39.52], [3.82, 1.94, 38.67], [4.0, 3.64, 37.82], [4.86, 1.2, 37.32], [1.23, 1.94, 36.47], [2.78, 2.68, 35.62], [0.2, 2.65, 35.07], [3.77, 1.95, 34.24], [4.0, 3.68, 33.45], [4.69, 1.24, 32.78], [1.11, 1.87, 32.0], [2.99, 3.01, 31.04], [3.44, 0.36, 48.46], [2.16, 6.77, 47.5], [2.15, 1.28, 46.72], [3.08, 6.13, 46.08], [4.68, 6.83, 45.28], [1.06, 0.23, 44.45], [3.65, 0.23, 43.91], [2.09, 6.83, 43.08], [2.28, 1.19, 42.22], [3.14, 6.08, 41.73], [4.68, 6.83, 40.87], [1.05, 0.24, 40.02], [3.63, 0.24, 39.52], [2.09, 6.83, 38.67], [2.28, 1.19, 37.82], [3.14, 6.08, 37.32], [4.68, 6.83, 36.47], [1.06, 0.23, 35.64], [3.63, 0.25, 35.08], [2.08, 6.84, 34.28], [2.18, 1.26, 33.41], [3.04, 6.17, 32.89], [4.76, 6.73, 32.09], [0.97, 0.13, 31.23]], "relaxed_positions_A": [[3.79, 5.81, 7.54], [2.33, 4.88, 7.77], [4.62, 6.18, 8.45], [0.75, 5.59, 8.62], [4.35, 7.16, 9.46], [2.31, 4.62, 10.01], [1.38, 5.57, 9.84], [5.11, 7.32, 10.55], [1.08, 6.55, 10.79], [3.8, 3.0, 10.9], [2.87, 4.1, 11.23], [3.73, 1.83, 11.52], [4.77, 0.89, 11.54], [3.63, 5.19, 11.92], [1.81, 3.66, 12.16], [2.46, 6.78, 12.24], [2.65, 1.44, 12.31], [1.81, 2.47, 12.77], [4.42, 4.88, 12.97], [0.15, 5.87, 13.39], [5.16, 0.51, 13.63], [4.39, 3.7, 13.63], [1.02, 2.16, 13.85], [2.23, 6.41, 14.18], [1.22, 5.49, 14.19], [0.27, 3.25, 14.53], [1.22, 4.33, 14.89], [3.81, 0.67, 15.05], [2.86, 6.91, 15.4], [3.8, 1.83, 15.75], [4.82, 2.75, 15.76], [3.61, 5.82, 16.06], [1.8, 0.03, 16.32], [2.58, 4.15, 16.34], [2.73, 2.2, 16.56], [1.83, 1.21, 16.97], [4.41, 6.12, 17.12], [0.14, 5.13, 17.53], [5.16, 3.17, 17.75], [4.39, 7.3, 17.77], [1.03, 1.51, 18.03], [2.23, 4.58, 18.33], [1.22, 5.5, 18.34], [0.27, 0.42, 18.68], [1.22, 6.66, 19.04], [3.81, 2.99, 19.2], [2.86, 4.08, 19.56], [3.8, 1.83, 19.9], [4.82, 0.92, 19.91], [3.61, 5.17, 20.21], [1.8, 3.64, 20.47], [2.58, 6.84, 20.49], [2.73, 1.47, 20.71], [1.83, 2.45, 21.12], [4.41, 4.88, 21.27], [0.14, 5.86, 21.68], [5.16, 0.49, 21.9], [4.39, 3.69, 21.92], [1.03, 2.15, 22.18], [2.23, 6.41, 22.48], [1.22, 5.49, 22.49], [0.27, 3.25, 22.84], [1.22, 4.33, 23.19], [3.81, 0.67, 23.35], [2.86, 6.91, 23.71], [3.8, 1.83, 24.05], [4.82, 2.75, 24.06], [3.63, 5.81, 24.36], [1.81, 0.03, 24.62], [2.56, 4.18, 24.63], [2.73, 2.21, 24.86], [1.83, 1.22, 25.27], [4.43, 6.12, 25.43], [0.16, 5.14, 25.89], [5.06, 3.16, 26.04], [4.39, 7.32, 26.02], [1.0, 1.54, 26.3], [2.29, 4.69, 26.71], [1.2, 5.56, 26.72], [0.22, 0.46, 26.97], [1.17, 6.73, 27.37], [3.75, 3.01, 27.53], [2.7, 3.89, 27.78], [3.76, 1.83, 28.33], [4.76, 0.94, 28.17], [2.04, 3.94, 28.93], [2.73, 1.63, 29.18], [2.13, 2.83, 29.87], [1.12, 0.49, 29.37], [0.81, 2.5, 30.39], [1.72, 5.24, 48.45], [0.44, 4.32, 47.5], [0.43, 6.16, 46.72], [1.35, 3.68, 46.07], [2.95, 4.38, 45.27], [4.51, 5.11, 44.44], [1.93, 5.11, 43.9], [0.37, 4.38, 43.07], [0.56, 6.07, 42.21], [1.42, 3.63, 41.72], [2.96, 4.38, 40.86], [4.5, 5.12, 40.01], [1.91, 5.12, 39.51], [0.37, 4.38, 38.66], [0.56, 6.07, 37.81], [1.42, 3.63, 37.31], [2.96, 4.38, 36.46], [4.52, 5.1, 35.63], [1.94, 5.1, 35.1], [0.42, 4.35, 34.27], [0.49, 6.09, 33.52], [1.4, 3.7, 32.81], [3.08, 4.42, 32.08], [4.31, 5.34, 31.08], [5.17, 2.8, 48.45], [3.88, 1.88, 47.5], [3.88, 3.72, 46.72], [4.8, 1.23, 46.07], [1.23, 1.94, 45.27], [2.79, 2.66, 44.44], [0.2, 2.66, 43.9], [3.82, 1.94, 43.07], [4.0, 3.63, 42.21], [4.86, 1.19, 41.72], [1.23, 1.93, 40.86], [2.77, 2.68, 40.01], [0.19, 2.68, 39.51], [3.82, 1.94, 38.66], [4.0, 3.63, 37.81], [4.86, 1.19, 37.31], [1.23, 1.93, 36.46], [2.78, 2.67, 35.61], [0.2, 2.64, 35.07], [3.77, 1.95, 34.23], [4.01, 3.67, 33.45], [4.69, 1.23, 32.78], [1.11, 1.86, 32.01], [3.0, 3.01, 31.03], [3.45, 0.35, 48.45], [2.16, 6.76, 47.5], [2.16, 1.28, 46.72], [3.08, 6.12, 46.07], [4.68, 6.82, 45.27], [1.06, 0.22, 44.44], [3.65, 0.22, 43.9], [2.1, 6.82, 43.07], [2.28, 1.19, 42.21], [3.14, 6.07, 41.72], [4.68, 6.82, 40.86], [1.05, 0.23, 40.01], [3.64, 0.23, 39.51], [2.1, 6.82, 38.66], [2.28, 1.19, 37.81], [3.14, 6.07, 37.31], [4.68, 6.82, 36.46], [1.06, 0.22, 35.63], [3.64, 0.24, 35.07], [2.08, 6.83, 34.27], [2.18, 1.25, 33.4], [3.04, 6.15, 32.88], [4.77, 6.72, 32.09], [0.98, 0.11, 31.23]], "largest_force_eV_per_A": 0.177}, "notes_on_the_results": {"warnings": ["LiB₃O₅'s bare levels, and so the dipole, are those of its partly filled plane, and may be far from a real surface's. So may the line-up, where the crystals hardly bond.", "The joined cell has rearranged, moving an atom of Li in LiB₃O₅ by 1.4 Å, and another search could end elsewhere."]}, "run_times": ["structure search with the learned potential PET-MAD and D3 (162 atoms): 1,228 s on 16 vCPUs (AMD EPYC).", "r²SCAN+rVV10 potentials and edges of a bulk crystal in our DFT code, 2 runs (6 to 36 atoms): 4 to 8 s each on 16 vCPUs (AMD EPYC).", "HSE06 band edges of a bulk crystal in our DFT code (36 atoms): 11 s on 60 vCPUs (AMD EPYC).", "HSE06 band edges of a bulk crystal in our DFT code (6 atoms): 5 s on 16 vCPUs (AMD EPYC).", "r²SCAN+rVV10 relaxation of a slab in our DFT code, 5 runs (72 to 162 atoms): 45 to 800 s each on 16 vCPUs (AMD EPYC, Intel Xeon).", "r²SCAN+rVV10 single point of a slab in our DFT code, 5 runs (72 to 162 atoms): 23 to 172 s each on 16 vCPUs (AMD EPYC, Intel Xeon)."]}